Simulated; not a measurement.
{"formula": "YWGe3", "space_group": "P6_3/mmc", "property": "orbital make-up of the electronic states", "method": {"name": "r²SCAN, with Löwdin's projections of the states", "program": "our DFT code", "known_error": "In our tests on 61 crystals, our DFT code and VASP agreed within 0.05 eV on a centre and 1 point on a share nine times in ten, but another choice of orbitals often changes a share by 10 to 60% of itself, and typically moves a centre by 0.1 eV, or by 0.3 for an early metal's d and 0.7 for a metal's p."}, "notes": ["Our DFT code projects the states on free atoms' orbitals, made orthogonal by Löwdin's method, and our own script averages over energy, so counts and shares are approximate.", "A shell's centre is the mean energy of the middle 80% of its filled states, over all its element's atoms, and its marks are the means around their 10% and 90% points. Its count includes its share of the bonds, so a formally empty shell has one too.", "Energies are from the Fermi level, and states are counted down to −17 eV. A shell may have gaps between its marks, so its centre is a mean and needn't be a level. Weight in a distant band can pull a mark far out, and the centre too.", "Densities of states are of both spins, and are converged to about 5%, except beside narrow peaks and in dips. Those at the Fermi level are averaged over about 0.1 eV, so beside a steep edge they take in its tail.", "The rest of the states lies in shells that aren't named, such as most elements' outer s, or in no orbital, as between the atoms. Most metals' empty p shells aren't projected on, so their neighbours' counts and shares take in part of that weight.", "The d shell of Y is wide enough to take in part of the neighbours' states, so its weight in the filled states and at the Fermi level can be too high.", "These states are calculated without spin–orbit coupling, which would split W 5d."], "values": {"filled_shells": {"Y 4d": {"electrons_per_atom": 2.0, "centre_eV": -3.83, "lower_mark_eV": -9.6, "upper_mark_eV": -1.0}, "W 5d": {"electrons_per_atom": 5.2, "centre_eV": -3.19, "lower_mark_eV": -6.8, "upper_mark_eV": -0.7}, "Ge 4s": {"electrons_per_atom": 1.3, "centre_eV": -9.74, "lower_mark_eV": -12.5, "upper_mark_eV": -5.4}, "Ge 4p": {"electrons_per_atom": 2.8, "centre_eV": -4.17, "lower_mark_eV": -8.7, "upper_mark_eV": -1.6}}, "states_at_the_fermi_level_per_eV_per_atom": 0.24, "mean_states_per_eV_per_atom_in_ranges_from_the_fermi_level": {"−1.5 to 0 eV": 0.31, "−0.3 to 0 eV": 0.29, "0 to 0.3 eV": 0.26, "0 to 1.5 eV": 0.67}, "shares_at_the_fermi_level_percent": {"W 5d": 47, "Ge 4p": 28, "Y 4d": 16, "Ge 4s": 4, "the rest": 5}, "states_at_the_fermi_level_per_eV_per_atom_of_its_element": {"Y 4d": 0.18, "W 5d": 0.56, "Ge 4s": 0.014, "Ge 4p": 0.11}}, "structure": {"cell": {"a": 6.229, "c": 5.626}, "sites": [["Y", "2c", "1/3", "2/3", 0.25], ["W", "2a", 0, 0, 0], ["Ge", "6h", 0.7997, 0.5994, 0.25]], "relaxed_in": "r²SCAN", "starting_structure": "a guess, made by putting other elements into a known structure and scaling its cell"}, "ground_state": {"method": "r²SCAN", "program": "our DFT code", "energy_above_hull_meV_per_atom": 181, "magnetic_order": "none"}, "notes_on_the_results": {"notes": ["Within 1.5 eV of the Fermi level the density of states, per eV and atom and averaged over about 0.1 eV, is highest (1.18) at +1.25 eV. Within 1.5 eV of the Fermi level it is lowest (0.22) at the lower end of that range."]}, "run_times": {"this_property": ["Our DFT code, r²SCAN single point with density of states (10 atoms, 7×7×7 k-mesh, 12×12×12 k-mesh for the density of states): 20 s on 16 vCPUs (AMD EPYC)."]}}